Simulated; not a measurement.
{"series": "Pairs of B on a site of Ga with a defect on a site of As in zinc-blende GaAs, at the charge +1", "what_changes": "the partner", "about": "These values are gathered from the members' own records, and the series may have further members that aren't given here. A pair of members is compared in the methods that have both. The methods disagree on it if two put it in opposite orders, each by more than any stated margin, and it's otherwise too close to tell if one is within that margin. Signs are counted likewise. A percentage is null where the mean size is within the margin. Agreement between methods doesn't show that they're right.", "quantities": [{"quantity": "the relaxation volume with the Fermi level tied to the conduction band's edge, in Å³", "methods_and_checks": ["Plane-wave PAW DFT, from supercells' stresses, with each method on its own lattice. Against measurements, and as a share of their mean size, HSE06 missed the volumes of 12 dopants in Si, Ge, GaAs and diamond by 20% on average, the pressure shifts of 16 levels in Si, Ge, GaAs and InP by 19%, and the traceless dipoles of 6 defects in Si and diamond by 26%, with every clear sign right. Most of those levels' shifts are largely the band's own. No other host was checked, and so no oxide or nitride."], "members": [{"member": "Ga on a site of As", "HSE06": 8.5, "DD-r²SCAN": 7.4, "r²SCAN": 4.1}, {"member": "O on a site of As", "HSE06": 12.7, "DD-r²SCAN": 11.6, "r²SCAN": 11.0}, {"member": "a vacancy of As", "HSE06": -4.9, "DD-r²SCAN": -5.0, "r²SCAN": -5.6}], "agreement": {"margin": 0.7, "all methods": {"on_each_member's_sign": {"agree": 3, "disagree": 0}, "on_each_pair's_order": {"agree": 3, "disagree": 0}}, "DD-r²SCAN against HSE06": {"on_each_member's_sign": {"agree": 3, "disagree": 0}, "on_each_pair's_order": {"agree": 3, "disagree": 0}, "mean_difference": -0.767, "mean_absolute_difference_as_percent_of_the_mean_size": 8.8, "mean_absolute_difference_in_changes_between_members_as_percent_of_their_mean_size": 5.7}, "r²SCAN against HSE06": {"on_each_member's_sign": {"agree": 3, "disagree": 0}, "on_each_pair's_order": {"agree": 3, "disagree": 0}, "mean_difference": -2.27, "mean_absolute_difference_as_percent_of_the_mean_size": 26.1, "mean_absolute_difference_in_changes_between_members_as_percent_of_their_mean_size": 21.0}}}]}